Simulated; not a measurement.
{"formula": "LaAsSe", "space_group": "Cmce", "property": "relaxed structure and formation energy", "method": {"name": "r²SCAN+rVV10", "program": "dft"}, "notes": ["A learned potential took the relaxation's first steps, and DFT finished it. No distortion of lower symmetry was looked for, except any that an order of spins or orbitals brings, so the crystal may be unstable against one.", "The hull is built from a list of measured and predicted phases of these elements, in the same method. Most of those were relaxed by a learned potential and then loosely by DFT, which in a few left the potential's cell as it was.", "The formation energy is relative to double hcp La, grey As and trigonal Se."], "caution": "Some of these results are doubtful; see the notes after them.", "structure": {"cell": {"a": 5.831, "b": 5.764, "c": 18.168}, "sites": [["La", "8f", 0, 0.2403, 0.1412], ["As", "8d", 0.287, 0, 0], ["Se", "8f", 0, 0.2421, 0.3139]], "relaxed_in": "r²SCAN+rVV10", "before_relaxation": {"source": "a guess, made by putting other elements into another crystal's structure, and relaxing or resizing it with learned potentials", "space_group": "Cmce", "cell": {"a": 5.865, "b": 5.836, "c": 18.148}, "sites": [["La", "8f", 0, 0.2432, 0.1405], ["As", "8d", 0.2895, 0, 0], ["Se", "8f", 0, 0.2456, 0.3153]]}}, "values": {"formation_energy_eV_per_atom": -1.793, "energy_above_hull_meV_per_atom": 20, "cohesive_energy_eV_per_atom": 5.12, "band_gap_eV": 0.0, "states_at_fermi_level_per_eV_per_atom": 0.001, "unenhanced_sommerfeld_coefficient_mJ_per_K2_per_mol_of_atoms": 0.002, "density_g_per_cm3": 6.37, "volume_Å3_per_atom": 25.44, "magnetic_order": "none", "dimensions_of_bonding": 3, "is_polar": false, "nearest_neighbours_Å": {"As–As": 2.48, "La–Se": 2.98}, "neighbours": {"La": "5 Se at 2.98 to 3.14 Å and 4 As (2 at 3.22 and 2 at 3.36 Å)", "As": "3 As (1 at 2.48 and 2 at 2.91 Å) and 4 La (2 at 3.22 and 2 at 3.36 Å)", "Se": "5 La at 2.98 to 3.14 Å"}, "lowest_mixture_of_other_formulas": [{"formula": "La3AsSe3", "space_group": "P2_13", "share_of_atoms": 0.778, "formation_energy_eV_per_atom": -2.232, "structure_is_by_analogy": true}, {"formula": "As", "share_of_atoms": 0.222}], "energy_above_that_mixture_meV_per_atom": -56}, "notes_on_the_results": {"notes": ["The states at the Fermi level are averaged over about 0.1 eV. The mesh of k-points doesn't resolve so few, so they and the Sommerfeld coefficient are only rough.", "Through its 4 As and 5 Se, La shares faces with 4 La, edges with 8 La, and corners with 4 La.", "The crystal lies 20 meV per atom above another structure of this formula, one built by analogy with a form of CeAsSe, in space group Pnma. That structure has a formation energy of −1.813 eV per atom and 25.7 Å³ per atom, and is listed with 24 atoms in its primitive cell. On its own mesh of k-points, that structure's gap is 0.6 eV in r²SCAN+rVV10 (a full calculation, which looks between those k-points, may find it up to 1 eV narrower, or closed).", "The relaxed crystal is itself among the listed phases, one built by analogy with a form of CeAsSe.", "No moments survive from a start with parallel spins.", "Any gap is under 0.05 eV, as the valence and conduction bands touch or nearly do.", "Its bands, in r²SCAN+rVV10, touch or overlap only slightly, and that functional can close a real gap."], "on_the_method": {"known_error": "On compounds with a large volume per atom in our tests, it missed measured formation enthalpies by 0.06 eV per atom and volumes by 1.7% on average. Its competing phases and elements may have used any of our builds. Put on one zero, their energies agreed within 0.13 meV per atom in nine of ten, but about one magnetic run in fifty ended in another state."}}, "run_times": {"relaxation_and_ground_state": ["The learned potential PET-MAD, first guess at the structure, which DFT may not use (12 atoms): 15 s on 4 vCPUs (AMD EPYC).", "r²SCAN+rVV10 single point, 2 runs (12 atoms): 27 s (32 k-points, spin-polarised) and 38 s (128 k-points) on 4 vCPUs (Intel Xeon).", "r²SCAN+rVV10 single point (12 atoms, 192 k-points): 12 s on 16 vCPUs (Intel Xeon).", "r²SCAN+rVV10 relaxation (12 atoms, 64 k-points, 6 steps): 20 s on 16 vCPUs (Intel Xeon).", "r²SCAN+rVV10 single point with band energies, 2 runs (12 atoms, 72 k-points): 13 s (bands at 99 k-points) and 49 s (bands at 456 k-points) on 16 vCPUs (Intel Xeon).", "r²SCAN+rVV10 single point with band energies, 3 runs (12 atoms, 72 k-points): from 23 s (bands at 6 k-points) to 30 s (bands at 19 k-points) on 4 vCPUs (Intel Xeon), summing to 77 s.", "Together these used 36 vCPU-minutes."]}}